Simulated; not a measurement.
{"series": "added X (6.5 per nm², or 1 for each (1×1) cell of the unreconstructed face), on bare AlN(10-10)", "what_changes": "the halogen X", "about": "These values are gathered from the members' own records, and the series may have further members that aren't given here. A pair of members is compared in the methods that have both. The methods disagree on it if two put it in opposite orders, each by more than any stated margin, and it's otherwise too close to tell if one is within that margin. Signs are counted likewise. A percentage is null where the mean size is within the margin. Agreement between methods doesn't show that they're right.", "quantities": [{"quantity": "the mean energy of 1/2 X₂(g) → X(surface), in eV", "methods_and_checks": ["r²SCAN+rVV10, on the lowest structures that a search on learned potentials and DFT's relaxations found. A mean or a change counts from the starting surface. RPBE, rev-vdW-DF2 and HSE06 are single points on the r²SCAN+rVV10 structures and lattice, and of those only rev-vdW-DF2 has dispersion. The cell keeps the untreated lattice, so a modified layer can be strained. Energies have no zero-point, thermal or spin–orbit terms, and none is a barrier. These values haven't been checked against measurements."], "members": [{"member": "F", "note": "Back bonds broken in the cell: 6. Added atoms that lie beneath a neighbour: 0. New bonds among the surface's own atoms: 2 Al–N and 1 N–N. Formed, and still on the surface: 1 N₂.", "r²SCAN+rVV10": -4.72, "RPBE": -4.32, "rev-vdW-DF2": -4.49, "HSE06": -4.59}, {"member": "Cl", "note": "Back bonds broken in the cell: 6. Added atoms that lie beneath a neighbour: 0. New bonds among the surface's own atoms: 2 Al–N and 1 N–N. Formed, and still on the surface: 1 N₂.", "r²SCAN+rVV10": -2.35, "RPBE": -1.89, "rev-vdW-DF2": -2.15, "HSE06": -2.11}], "agreement": {"margin": 0.03, "all methods": {"on_each_member's_sign": {"agree": 2, "disagree": 0}, "on_each_pair's_order": {"agree": 1, "disagree": 0}}, "RPBE against r²SCAN+rVV10": {"on_each_member's_sign": {"agree": 2, "disagree": 0}, "on_each_pair's_order": {"agree": 1, "disagree": 0}, "mean_difference": 0.43, "mean_absolute_difference_as_percent_of_the_mean_size": 12.2, "mean_absolute_difference_in_changes_between_members_as_percent_of_their_mean_size": 2.5}, "rev-vdW-DF2 against r²SCAN+rVV10": {"on_each_member's_sign": {"agree": 2, "disagree": 0}, "on_each_pair's_order": {"agree": 1, "disagree": 0}, "mean_difference": 0.215, "mean_absolute_difference_as_percent_of_the_mean_size": 6.1, "mean_absolute_difference_in_changes_between_members_as_percent_of_their_mean_size": 1.3}, "HSE06 against r²SCAN+rVV10": {"on_each_member's_sign": {"agree": 2, "disagree": 0}, "on_each_pair's_order": {"agree": 1, "disagree": 0}, "mean_difference": 0.185, "mean_absolute_difference_as_percent_of_the_mean_size": 5.2, "mean_absolute_difference_in_changes_between_members_as_percent_of_their_mean_size": 4.6}}}, {"quantity": "the rise of the vacuum level over the slab's inside, in eV", "methods_and_checks": ["r²SCAN+rVV10, on the lowest structures that a search on learned potentials and DFT's relaxations found. A mean or a change counts from the starting surface. RPBE, rev-vdW-DF2 and HSE06 are single points on the r²SCAN+rVV10 structures and lattice, and of those only rev-vdW-DF2 has dispersion. The cell keeps the untreated lattice, so a modified layer can be strained. Energies have no zero-point, thermal or spin–orbit terms, and none is a barrier. These values haven't been checked against measurements. A rebuilt layer's shift of levels depends on the structure that its search ended in, which all the methods share. In 76 such layers a second search moved it by a mean 22% (0.24 eV) in r²SCAN+rVV10, and by up to 2 eV, with a change of sign. It moved 78 plain overlayers' shifts by a mean 4%, and seven of those by 0.05 to 0.5 eV."], "members": [{"member": "F", "r²SCAN+rVV10": 1.68, "RPBE": 1.66, "rev-vdW-DF2": 1.6, "HSE06": 1.81}, {"member": "Cl", "r²SCAN+rVV10": 1.64, "RPBE": 1.64, "rev-vdW-DF2": 1.52, "HSE06": 1.76}], "agreement": {"margin": 0.03, "all methods": {"on_each_member's_sign": {"agree": 2, "disagree": 0}, "on_each_pair's_order": {"agree": 0, "disagree": 0, "too_close_to_tell": 1}}, "RPBE against r²SCAN+rVV10": {"on_each_member's_sign": {"agree": 2, "disagree": 0}, "on_each_pair's_order": {"agree": 0, "disagree": 0, "too_close_to_tell": 1}, "mean_difference": -0.01, "mean_absolute_difference_as_percent_of_the_mean_size": 0.6, "mean_absolute_difference_in_changes_between_members_as_percent_of_their_mean_size": 50.0}, "rev-vdW-DF2 against r²SCAN+rVV10": {"on_each_member's_sign": {"agree": 2, "disagree": 0}, "on_each_pair's_order": {"agree": 1, "disagree": 0}, "mean_difference": -0.1, "mean_absolute_difference_as_percent_of_the_mean_size": 6.0, "mean_absolute_difference_in_changes_between_members_as_percent_of_their_mean_size": 100.0}, "HSE06 against r²SCAN+rVV10": {"on_each_member's_sign": {"agree": 2, "disagree": 0}, "on_each_pair's_order": {"agree": 1, "disagree": 0}, "mean_difference": 0.125, "mean_absolute_difference_as_percent_of_the_mean_size": 7.5, "mean_absolute_difference_in_changes_between_members_as_percent_of_their_mean_size": 25.0}}}, {"quantity": "the energy to take off AlX₃(g), in eV", "methods_and_checks": ["r²SCAN+rVV10. Each value is one local removal from the lowest structure that a search found, with ligands from within 5 Å. What stays behind was only relaxed, so a value is an upper bound, and can jump by several eV between members with the atom that was within reach and how well its hole heals. All the methods share those structures, so their agreement doesn't make such a jump a trend in etching. None has been checked against a measurement. RPBE, rev-vdW-DF2 and HSE06 are single points on the r²SCAN+rVV10 structures and lattice, and of those only rev-vdW-DF2 has dispersion. The cell keeps the untreated lattice, so a modified layer can be strained. Energies have no zero-point, thermal or spin–orbit terms, and none is a barrier."], "members": [{"member": "F", "note": "Bonds cut: 3 Al–N and 3 Al–F. It had 1 of its 3 ligands, and took 2 from other atoms.", "r²SCAN+rVV10": 8.37, "RPBE": 6.61, "rev-vdW-DF2": 7.57, "HSE06": 7.76}, {"member": "Cl", "note": "Bonds cut: 3 Al–N and 3 Al–Cl. It had 1 of its 3 ligands, and took 2 from other atoms.", "r²SCAN+rVV10": 6.48, "RPBE": 4.22, "rev-vdW-DF2": 5.9, "HSE06": 5.58}], "agreement": {"margin": 0.03, "all methods": {"on_each_member's_sign": {"agree": 2, "disagree": 0}, "on_each_pair's_order": {"agree": 1, "disagree": 0}}, "RPBE against r²SCAN+rVV10": {"on_each_member's_sign": {"agree": 2, "disagree": 0}, "on_each_pair's_order": {"agree": 1, "disagree": 0}, "mean_difference": -2.01, "mean_absolute_difference_as_percent_of_the_mean_size": 27.1, "mean_absolute_difference_in_changes_between_members_as_percent_of_their_mean_size": 26.5}, "rev-vdW-DF2 against r²SCAN+rVV10": {"on_each_member's_sign": {"agree": 2, "disagree": 0}, "on_each_pair's_order": {"agree": 1, "disagree": 0}, "mean_difference": -0.69, "mean_absolute_difference_as_percent_of_the_mean_size": 9.3, "mean_absolute_difference_in_changes_between_members_as_percent_of_their_mean_size": 11.6}, "HSE06 against r²SCAN+rVV10": {"on_each_member's_sign": {"agree": 2, "disagree": 0}, "on_each_pair's_order": {"agree": 1, "disagree": 0}, "mean_difference": -0.755, "mean_absolute_difference_as_percent_of_the_mean_size": 10.2, "mean_absolute_difference_in_changes_between_members_as_percent_of_their_mean_size": 15.3}}}]}